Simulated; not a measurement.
{"material": "Im-3m V(110) on I-42d SiO₂(110)", "family": "metals on semiconductors and insulators", "design": {"substrate": "SiO2 I-42d", "film": "V", "fit": 1}, "method": "One abrupt interface between two stoichiometric slabs in vacuum, at 0 K, with the film strained to the substrate. Indices are on the axes of each space group's standard setting. Each crystal was relaxed beforehand in r²SCAN+rVV10 in VASP. The learned potential PET-MAD ranked its faces and endings, and with D3 chose the arrangement, and but for magnetic metals and some other magnets set the film's thinning and inner displacements and each slab's far face, which DFT holds as they are. r²SCAN+rVV10 in our DFT code (PAW, 480 eV, dipole correction) relaxed up to 6 Å on each side of the interface, and the same atoms of each slab alone, for up to three pairs of endings. The values are those of the pair with the highest work of separation less the cost of its two cuts, which is the potential's less what the bare slabs gain in DFT. That pair's bare substrate is then looked up in a table, made once beforehand, of the slabs that this library's calculations relaxed for the same cut of that face. The lowest in the same cell and on the same k-mesh is taken, unless one on another mesh, or in a smaller cell that tiles this one, is clearly lower. Any with more paired anions is passed over. The table's slab is run as it stands, in this cell and on this k-mesh, and here it's 1.02 J/m² lower than the search's own. So the work of separation, the substrate's bare levels and the dipole are that slab's. The bare film is the search's own, and may not be its lowest. The field that carries the joined cell's band edges to the interface is still fitted with the search's own slab. Band edges are those of the unstrained bulk crystals in HSE06, plus any spin–orbit shift, lined up by the atoms' potentials in each slab's middle, and followed to the interface along any field there.", "check_against_measurements": {"summary": "The barriers were compared with published measurements on 249 pairs, whatever face was measured and with a pair's two barriers related by its measured gap, and were 0.45 eV off for electrons and 0.53 for holes (root mean square), with the largest misses on wide gaps. Their differences between two substrates under one metal beat predicting none, though for electrons only narrowly without the gaps of over 5 eV, but those between two metals on one substrate didn't: they were 0.44 eV off against 0.38, though 70% of those measured at 0.2 eV or more had the right sign. The works were compared with those of 62 pairs, mostly from liquid drops on ceramics or glass and then raised by 28% (the median by which the solid metals' calculated surface energies exceed their liquids' measured surface tensions), and were 0.76 J/m² too high on average, most of all on nitrides, SiC and diamond, and their differences were worse than predicting none (1.04 against 0.54 J/m²). The dipole is unchecked. Where two metals' barriers were calculated to differ by 0.65 eV or more, the measured difference was typically a third of that, so a ranking of metals is the calculation's, and may not hold in real contacts. The 25 electron barriers that were calculated at 0.6 eV or less, with 1.5 eV or more for holes, were 0.5 eV too low on average. About a fifth of the library was added after this comparison: most of its magnets, ordered alloys and semimetals, every crystal of over 24 atoms, and those with Pr, Nd or a noble gas. Eleven electron barriers with those metals, seven of them Cr's, were then 0.77 eV off, or 0.43 without Cr on BN, which was 2.2 eV too low. Three more were stopped unfinished.", "properties": {"electron barrier": {"bar": "missed, with an error in a change of substrate of 0.63 eV, against a bar of 0.40 and 1.31 for predicting no change", "least_change_taken_as_resolved": "0.65 eV"}, "hole barrier": {"bar": "missed, with an error in a change of substrate of 0.80 eV, against a bar of 0.40 and 1.71 for predicting no change", "least_change_taken_as_resolved": "0.8 eV"}}, "failed": {"a barrier's change between two metals on one substrate": "an error of 0.44 eV, against a bar of 0.40 and 0.38 for predicting no change", "work of separation": "an error in a change of 1.04 J/m², against a bar of 0.45 and 0.54 for predicting no change"}}, "known_limit": "Against measurements of liquid metals on crystals with a gap, this method's works of separation did worse than predicting no change. They are those of ideal, clean faces, and can be many times the measured ones, above all on diamond, SiC and nitrides. Our DFT code often warns that a k-mesh, which is shifted off Γ, lacks the crystal's symmetry. For 107 bulk crystals with that warning, the HSE06 gaps were within 0.1 eV of VASP's. Its effect on the slabs is untested.", "warnings": ["V is taken to have no magnetic order, and so has no spin here, whether or not r²SCAN would give it a moment.", "Nothing tests how far the two crystals would react in time, or whether this interface could be grown. Other faces, endings or oxygen contents can give very different values."], "caution": "Some of these results are doubtful; see the notes after them.", "substrate": {"formula": "SiO2", "space_group": "I-42d", "lattice_lengths_A": [4.886, 4.886, 7.298], "face": "(110)", "cells_in_the_ending": 1, "outer_planes_before_relaxing": "O, Si at 0.5 Å, O at 1.0 Å, O at 1.7 Å", "on_the_relaxed_bare_face": "each element's outermost atom lies at a depth of 0.0 Å for O and 1.1 Å for Si", "hse06_gap_eV": 7.83, "r2scan_rvv10_gap_without_spin_orbit_coupling_eV": 6.53, "spin_orbit_coupling_included": false, "bare_ionisation_energy_eV": 9.79, "bare_electron_affinity_eV": 1.96}, "film": {"formula": "V", "space_group": "Im-3m", "lattice_lengths_A": [2.979, 2.979, 2.979], "face": "(110)", "cells_in_the_ending": 1, "outer_planes_before_relaxing": "V, V at 2.1 Å", "note": "The lattice lengths are the unstrained crystal's, and the bare levels the strained film's.", "bare_work_function_eV": 4.94}, "fit": "8 cells of V(110) on 2 of SiO₂(110), with [1-11] along [1-11], in 50.4 Å² and 114 atoms; the film is strained by +3.5% and −3.0% in the plane and +0.3% along its normal", "values": {"electron_barrier_eV": 2.78, "hole_barrier_eV": 5.05, "work_of_separation_J_per_m2": 1.53, "shortest_distance_across_A": 1.98, "interface_dipole_eV": 0.2}, "standard_errors": {}, "definitions": {"electron_barrier_eV": "The substrate's conduction edge less the Fermi level.", "hole_barrier_eV": "The Fermi level less the substrate's valence edge.", "work_of_separation_J_per_m2": "The energy to part the interface into two relaxed slabs, with the film still strained.", "shortest_distance_across_A": "The shortest distance between an atom of the substrate and one of the film.", "interface_dipole_eV": "How far joining raises the film's levels against the substrate's, from where a common vacuum level puts them."}, "search": ["the learned potential PET-MAD, with D3's dispersion, relaxed 32 placings, and has a work of separation of 2.68 J/m² for this one, against its own bare slabs", "SiO₂ ends, before relaxing and in one cell of its face, in O, Si at 0.5 Å, O at 1.0 Å, O at 1.7 Å"], "other_endings": [], "bonding": "shortest distance across 1.98 Å (V–O, the film's atom first); contacts within 1.17 times their covalent radii and 0.7 Å of both atoms' shortest: V–O 11.9 per nm² at 1.98–2.26 Å, V–Si 11.9 per nm² at 2.39–2.90 Å", "structure": {"cell_A": [[5.025, 0.0, 0.0], [-0.55, 10.035, 0.0], [0.0, 0.0, 43.2]], "symbols": "O Si O O Si O O Si O O Si O O Si O O Si O O Si O O Si O O Si O O Si O O Si O O Si O O Si O O Si O O Si O O Si O O Si O O Si O O Si O O Si O O Si O O Si O V V V V V V V V V V V V V V V V V V V V V V V V V V V V V V V V V V V V V V V V V V V V V V V V", "substrate_atoms": 66, "positions_from_the_learned_potential_A": [[0.73, 2.08, 6.57], [1.91, 2.48, 7.43], [2.5, 3.94, 7.71], [2.73, 1.49, 8.39], [1.98, 10.01, 8.92], [0.75, 4.74, 9.45], [3.26, 4.74, 10.14], [-0.54, 10.03, 10.67], [0.19, 1.53, 11.16], [0.05, 4.03, 11.91], [-0.14, 2.51, 12.4], [3.38, 2.24, 12.89], [0.86, 2.24, 13.64], [2.38, 2.51, 14.13], [2.56, 4.03, 14.62], [2.7, 1.53, 15.36], [2.51, 0.0, 15.85], [0.73, 4.75, 16.34], [3.24, 4.75, 17.09], [0.0, -0.0, 17.58], [0.19, 1.53, 18.07], [0.05, 4.03, 18.82], [-0.14, 2.51, 19.31], [3.35, 2.37, 19.8], [0.84, 2.13, 20.55], [2.33, 2.52, 21.03], [2.24, 4.03, 21.6], [2.88, 1.57, 22.22], [2.7, 0.04, 22.69], [0.15, 5.02, 23.03], [2.61, 4.66, 24.12], [0.29, 0.02, 24.42], [0.06, 1.66, 24.93], [0.45, 7.1, 6.57], [1.63, 7.49, 7.43], [2.22, 8.96, 7.71], [2.46, 6.5, 8.39], [2.25, 4.99, 8.92], [0.48, 9.76, 9.45], [2.99, 9.75, 10.14], [-0.26, 5.02, 10.67], [-0.09, 6.55, 11.16], [-0.22, 9.05, 11.91], [-0.41, 7.53, 12.4], [3.1, 7.26, 12.89], [0.59, 7.26, 13.64], [2.1, 7.53, 14.13], [2.29, 9.05, 14.62], [2.43, 6.54, 15.36], [2.24, 5.02, 15.85], [0.45, 9.76, 16.34], [2.96, 9.76, 17.09], [-0.27, 5.02, 17.58], [-0.09, 6.54, 18.07], [-0.22, 9.05, 18.82], [-0.41, 7.53, 19.31], [3.13, 7.16, 19.85], [0.61, 7.34, 20.55], [2.12, 7.52, 21.05], [2.51, 9.01, 21.54], [2.26, 6.53, 22.33], [1.76, 5.05, 22.73], [0.59, 9.86, 23.05], [3.13, 9.82, 24.01], [4.26, 5.07, 24.4], [3.75, 6.67, 24.94], [0.49, 7.2, 36.63], [4.64, 5.95, 34.67], [0.49, 7.21, 32.53], [4.65, 5.94, 30.42], [0.54, 7.24, 28.36], [-0.23, 5.95, 26.51], [3.0, 7.2, 36.63], [2.13, 5.95, 34.67], [3.0, 7.21, 32.53], [2.14, 5.95, 30.44], [3.03, 7.2, 28.3], [2.22, 5.97, 26.12], [2.24, 9.7, 36.63], [1.36, 8.45, 34.67], [2.23, 9.72, 32.53], [1.36, 8.46, 30.43], [2.23, 9.71, 28.32], [1.3, 8.54, 26.36], [-0.28, 9.7, 36.63], [3.87, 8.45, 34.67], [-0.28, 9.72, 32.53], [3.87, 8.46, 30.43], [-0.32, 9.7, 28.34], [3.9, 8.33, 26.11], [2.02, 2.18, 36.63], [1.15, 0.93, 34.67], [2.02, 2.19, 32.53], [1.13, 0.94, 30.44], [2.01, 2.21, 28.33], [1.14, 0.93, 26.47], [4.53, 2.18, 36.63], [3.66, 0.93, 34.67], [4.53, 2.19, 32.53], [3.65, 0.94, 30.42], [4.51, 2.21, 28.3], [3.56, 0.97, 26.2], [1.26, 4.69, 36.63], [0.38, 3.44, 34.67], [1.25, 4.7, 32.53], [0.38, 3.44, 30.43], [1.28, 4.69, 28.31], [0.28, 3.34, 26.14], [3.77, 4.69, 36.63], [2.89, 3.44, 34.67], [3.76, 4.7, 32.53], [2.88, 3.45, 30.41], [3.76, 4.68, 28.32], [2.85, 3.55, 26.24]], "relaxed_positions_A": [[0.73, 2.08, 6.57], [1.91, 2.48, 7.43], [2.5, 3.94, 7.71], [2.73, 1.49, 8.39], [1.98, 10.01, 8.92], [0.75, 4.74, 9.45], [3.26, 4.74, 10.14], [-0.54, 10.03, 10.67], [0.19, 1.53, 11.16], [0.05, 4.03, 11.91], [-0.14, 2.51, 12.4], [3.38, 2.24, 12.89], [0.86, 2.24, 13.64], [2.38, 2.51, 14.13], [2.56, 4.03, 14.62], [2.7, 1.53, 15.36], [2.51, 0.0, 15.85], [0.73, 4.75, 16.34], [3.24, 4.75, 17.09], [0.0, 0.0, 17.58], [0.19, 1.53, 18.07], [0.05, 4.03, 18.82], [-0.14, 2.51, 19.31], [3.34, 2.37, 19.77], [0.84, 2.12, 20.53], [2.33, 2.53, 21.01], [2.21, 4.06, 21.52], [2.89, 1.58, 22.2], [2.73, 0.05, 22.67], [0.25, 5.06, 23.09], [2.76, 4.59, 24.01], [0.28, -0.02, 24.46], [0.1, 1.6, 25.03], [0.45, 7.1, 6.57], [1.63, 7.49, 7.43], [2.22, 8.96, 7.71], [2.46, 6.5, 8.39], [2.25, 4.99, 8.92], [0.48, 9.76, 9.45], [2.99, 9.75, 10.14], [-0.26, 5.02, 10.67], [-0.09, 6.55, 11.16], [-0.22, 9.05, 11.91], [-0.41, 7.53, 12.4], [3.1, 7.26, 12.89], [0.59, 7.26, 13.64], [2.1, 7.53, 14.13], [2.29, 9.05, 14.62], [2.43, 6.54, 15.36], [2.24, 5.02, 15.85], [0.45, 9.76, 16.34], [2.96, 9.76, 17.09], [-0.27, 5.02, 17.58], [-0.09, 6.54, 18.07], [-0.22, 9.05, 18.82], [-0.41, 7.53, 19.31], [3.12, 7.18, 19.81], [0.6, 7.31, 20.54], [2.12, 7.53, 21.03], [2.44, 9.06, 21.45], [2.32, 6.55, 22.3], [1.84, 5.06, 22.73], [0.65, 9.9, 23.12], [3.22, 9.74, 23.88], [4.33, 5.06, 24.45], [3.78, 6.65, 25.04], [0.55, 7.26, 36.76], [4.7, 6.01, 34.8], [0.54, 7.27, 32.66], [4.72, 6.02, 30.59], [0.61, 7.3, 28.5], [-0.17, 5.98, 26.6], [3.06, 7.26, 36.76], [2.18, 6.01, 34.8], [3.06, 7.27, 32.66], [2.2, 6.02, 30.58], [3.1, 7.27, 28.42], [2.29, 6.03, 26.34], [2.29, 9.77, 36.76], [1.42, 8.52, 34.8], [2.29, 9.78, 32.66], [1.42, 8.5, 30.55], [2.29, 9.77, 28.45], [1.31, 8.64, 26.47], [-0.22, 9.77, 36.76], [3.93, 8.52, 34.8], [-0.22, 9.78, 32.66], [3.94, 8.54, 30.57], [-0.23, 9.75, 28.5], [3.95, 8.33, 26.24], [2.08, 2.24, 36.76], [1.2, 0.99, 34.8], [2.07, 2.25, 32.66], [1.21, 1.0, 30.6], [2.11, 2.26, 28.52], [1.24, 1.01, 26.54], [4.59, 2.24, 36.76], [3.71, 0.99, 34.8], [4.59, 2.25, 32.66], [3.73, 0.98, 30.57], [4.6, 2.27, 28.46], [3.67, 1.1, 26.44], [1.31, 4.75, 36.76], [0.44, 3.5, 34.8], [1.31, 4.76, 32.66], [0.45, 3.52, 30.58], [1.36, 4.75, 28.46], [0.39, 3.44, 26.31], [3.82, 4.75, 36.76], [2.95, 3.5, 34.8], [3.82, 4.76, 32.66], [2.95, 3.51, 30.56], [3.85, 4.74, 28.48], [2.96, 3.52, 26.44]], "largest_force_eV_per_A": 0.066}, "notes_on_the_results": {"warnings": ["Alone, the slab of SiO₂ has rearranged, moving an atom of O by 2.7 Å. Its bare levels are that slab's, and the work is measured against it.", "The method joins the film to the table's slab again only where under 0.5 J/m² of work is left, so this joined cell is the search's own, and may not be the lowest. A lower one would have a higher work, and could have another line-up and dipole.", "The comparison with measurements had each search's own bare slabs and joined cell, so it doesn't test a work that is found this way."]}, "run_times": ["structure search with the learned potential PET-MAD and D3 (114 atoms): 274 s on 16 vCPUs (AMD EPYC).", "r²SCAN+rVV10 potentials and edges of a bulk crystal in our DFT code (6 atoms): 6 s on 16 vCPUs (AMD EPYC).", "HSE06 band edges of a bulk crystal in our DFT code (6 atoms): 8 s on 16 vCPUs (AMD EPYC).", "r²SCAN+rVV10 relaxation of a slab in our DFT code, 3 runs (48 to 114 atoms): 82 to 708 s each on 16 vCPUs (Intel Xeon).", "r²SCAN+rVV10 single point of a slab in our DFT code, 3 runs (48 to 114 atoms): 98 to 188 s each on 16 vCPUs (Intel Xeon).", "r²SCAN+rVV10 single point of the table's slab in our DFT code (66 atoms): 93 s on 16 vCPUs (Intel Xeon).", "HSE06 band edges of SiO₂, at listed points and over the zone, in our DFT code (6 atoms): 9 s on 16 vCPUs (AMD EPYC)."]}